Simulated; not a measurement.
{"material": "P6₃/mmc Sr(0001) on I4/mmm Sr₄As₂O(101)", "family": "metals on semiconductors and insulators", "design": {"substrate": "Sr4As2O", "film": "Sr", "fit": 1}, "method": "One abrupt interface between two stoichiometric slabs in vacuum, at 0 K, with the film strained to the substrate. Indices are on the axes of each space group's standard setting. Each crystal was relaxed beforehand in r²SCAN+rVV10 in VASP. The learned potential PET-MAD ranked its faces and endings, and with D3 chose the arrangement, and but for magnetic metals and some other magnets set the film's thinning and inner displacements and each slab's far face, which DFT holds as they are. r²SCAN+rVV10 in our DFT code (PAW, 480 eV, dipole correction) relaxed up to 6 Å on each side of the interface, and the same atoms of each slab alone, for up to three pairs of endings. The values are those of the pair with the highest work of separation less the cost of its two cuts, which is the potential's less what the bare slabs gain in DFT. Band edges are those of the unstrained bulk crystals in HSE06, plus any spin–orbit shift from r²SCAN in VASP, lined up by the atoms' potentials in each slab's middle, and followed to the interface along any field there.", "check_against_measurements": {"summary": "The barriers were compared with published measurements on 249 pairs, whatever face was measured and with a pair's two barriers related by its measured gap, and were 0.45 eV off for electrons and 0.53 for holes (root mean square), with the largest misses on wide gaps. Their differences between two substrates under one metal beat predicting none, though for electrons only narrowly without the gaps of over 5 eV, but those between two metals on one substrate didn't: they were 0.44 eV off against 0.38, though 70% of those measured at 0.2 eV or more had the right sign. The works were compared with those of 62 pairs, mostly from liquid drops on ceramics or glass and then raised by 28% (the median by which the solid metals' calculated surface energies exceed their liquids' measured surface tensions), and were 0.76 J/m² too high on average, most of all on nitrides, SiC and diamond, and their differences were worse than predicting none (1.04 against 0.54 J/m²). The dipole is unchecked. Where two metals' barriers were calculated to differ by 0.65 eV or more, the measured difference was typically a third of that, so a ranking of metals is the calculation's, and may not hold in real contacts. The 25 electron barriers that were calculated at 0.6 eV or less, with 1.5 eV or more for holes, were 0.5 eV too low on average. About a fifth of the library was added after this comparison: most of its magnets, ordered alloys and semimetals, every crystal of over 24 atoms, and those with Pr, Nd or a noble gas. Eleven electron barriers with those metals, seven of them Cr's, were then 0.77 eV off, or 0.43 without Cr on BN, which was 2.2 eV too low. Three more were stopped unfinished.", "properties": {"electron barrier": {"bar": "missed, with an error in a change of substrate of 0.63 eV, against a bar of 0.40 and 1.31 for predicting no change", "least_change_taken_as_resolved": "0.65 eV"}, "hole barrier": {"bar": "missed, with an error in a change of substrate of 0.80 eV, against a bar of 0.40 and 1.71 for predicting no change", "least_change_taken_as_resolved": "0.8 eV"}}, "failed": {"a barrier's change between two metals on one substrate": "an error of 0.44 eV, against a bar of 0.40 and 0.38 for predicting no change", "work of separation": "an error in a change of 1.04 J/m², against a bar of 0.45 and 0.54 for predicting no change"}}, "known_limit": "Against measurements of liquid metals on crystals with a gap, this method's works of separation did worse than predicting no change. They are those of ideal, clean faces, and can be many times the measured ones, above all on diamond, SiC and nitrides. Our DFT code often warns that a k-mesh, which is shifted off Γ, lacks the crystal's symmetry. For 107 bulk crystals with that warning, the HSE06 gaps were within 0.1 eV of VASP's. Its effect on the slabs is untested.", "warnings": ["Nothing tests how far the two crystals would react in time, or whether this interface could be grown. Other faces, endings or oxygen contents can give very different values."], "caution": "Some of these results are doubtful; see the notes after them.", "substrate": {"formula": "Sr4As2O", "space_group": "I4/mmm", "lattice_lengths_A": [4.839, 4.839, 16.302], "face": "(101)", "cells_in_the_ending": 1, "outer_planes_before_relaxing": "Sr, As at 0.9 Å, Sr at 1.5 Å, As at 2.1 Å", "on_the_relaxed_bare_face": "each element's outermost atom lies at a depth of 0.0 Å for Sr, 0.7 Å for As and 3.2 Å for O", "hse06_gap_eV": 1.75, "r2scan_rvv10_gap_without_spin_orbit_coupling_eV": 1.52, "spin_orbit_coupling_included": true, "bare_ionisation_energy_eV": 3.02, "bare_electron_affinity_eV": 1.27}, "film": {"formula": "Sr", "space_group": "P6_3/mmc", "lattice_lengths_A": [4.275, 4.275, 7.102], "face": "(0001)", "cells_in_the_ending": 1, "outer_planes_before_relaxing": "Sr, Sr at 3.6 Å", "note": "The lattice lengths are the unstrained crystal's, and the bare levels the strained film's.", "bare_work_function_eV": 2.87}, "fit": "8 cells of Sr(0001) on 3 of Sr₄As₂O(101), with [14-50] along [1-3-1], in 123.4 Å² and 137 atoms; the film is strained by −0.6% and −2.0% in the plane and +0.3% along its normal", "values": {"electron_barrier_eV": 0.01, "hole_barrier_eV": 1.74, "work_of_separation_J_per_m2": 0.68, "shortest_distance_across_A": 3.15, "interface_dipole_eV": 1.59}, "standard_errors": {"electron_barrier_eV": 0.08, "hole_barrier_eV": 0.08, "interface_dipole_eV": 0.14, "shortest_distance_across_A": 0.36}, "definitions": {"electron_barrier_eV": "The substrate's conduction edge less the Fermi level.", "hole_barrier_eV": "The Fermi level less the substrate's valence edge.", "work_of_separation_J_per_m2": "The energy to part the interface into two relaxed slabs, with the film still strained.", "shortest_distance_across_A": "The shortest distance between an atom of the substrate and one of the film.", "interface_dipole_eV": "How far joining raises the film's levels against the substrate's, from where a common vacuum level puts them.", "standard_errors": "Rough allowances for tied endings, a field in a slab, charge in r²SCAN's bands or a semimetal's gap on the k-mesh. They aren't statistical, and leave out the method's own error."}, "search": ["the learned potential PET-MAD, with D3's dispersion, relaxed 32 placings of 2 pairs of endings, and has a work of separation of 0.66 J/m² for this one", "Sr₄As₂O ends, before relaxing and in one cell of its face, in Sr, As at 0.9 Å, Sr at 1.5 Å, As at 2.1 Å", "Sr ends, before relaxing and in one cell of its face, in Sr, Sr at 3.6 Å"], "other_endings": ["in the same DFT with Sr₄As₂O ending in SrO, Sr at 0.8 Å, As at 1.7 Å, Sr at 2.3 Å, which ranks 0.01 J/m² behind: electron barrier 0.18 eV, hole barrier 1.57 eV, dipole +1.88 eV and work of separation 0.67 J/m², with a bare ionisation energy of 2.56 eV for Sr₄As₂O and Sr–O nearest across (its joined cell's furthest atom, of Sr, moved 2.47 Å; less sure, for a field in a slab, a rearranged joined cell and a slab that may have changed form)", "another pair of endings ties with the first, in this ranking or in the potential's alone, so its values could have come first"], "bonding": "shortest distance across 3.15 Å (Sr–As, the film's atom first); contacts within 1.17 times their covalent radii and 0.7 Å of both atoms' shortest: Sr–As 4.1 per nm² at 3.15–3.47 Å, Sr–Sr 7.3 per nm² at 3.62–4.30 Å", "structure": {"cell_A": [[-7.258, -8.503, 0.0], [7.258, -8.503, 0.0], [0.0, 0.0, 50.4]], "symbols": "Sr O Sr As Sr As Sr Sr O Sr As Sr As Sr Sr O Sr As Sr As Sr Sr O Sr As Sr As Sr Sr O Sr As Sr As Sr Sr O Sr As Sr As Sr Sr O Sr As Sr As Sr Sr O Sr As Sr As Sr Sr O Sr As Sr As Sr Sr O Sr As Sr As Sr Sr O Sr As Sr As Sr Sr O Sr As Sr As Sr Sr O Sr As Sr As Sr Sr O Sr As Sr As Sr Sr O Sr As Sr As Sr Sr Sr Sr Sr Sr Sr Sr Sr Sr Sr Sr Sr Sr Sr Sr Sr Sr Sr Sr Sr Sr Sr Sr Sr Sr Sr Sr Sr Sr Sr Sr Sr", "substrate_atoms": 105, "positions_from_the_learned_potential_A": [[-0.01, -1.81, 7.68], [4.83, -9.69, 7.86], [-0.01, -7.55, 8.94], [-0.0, -4.47, 9.57], [4.84, -11.0, 9.94], [-0.0, -0.18, 10.66], [-2.42, -5.68, 11.61], [-0.0, -2.94, 12.36], [-2.42, -2.91, 12.37], [4.84, -8.79, 13.15], [0.0, -5.81, 14.03], [-2.42, -3.68, 14.66], [-0.0, -1.56, 15.29], [-2.42, -7.08, 16.18], [-0.0, -4.37, 16.98], [-2.42, -4.37, 16.98], [4.84, -10.17, 17.79], [-0.0, -7.18, 18.67], [-2.42, -5.06, 19.3], [0.0, -2.94, 19.93], [-2.42, -8.46, 20.82], [0.0, -5.75, 21.62], [-2.42, -5.75, 21.62], [-2.42, -3.04, 22.42], [4.84, -8.56, 23.31], [-2.42, -6.44, 23.94], [-0.01, -4.28, 24.51], [-0.01, -1.28, 25.37], [-0.0, -7.17, 26.2], [-2.42, -7.01, 26.34], [-2.35, -4.43, 26.86], [4.87, -9.88, 27.81], [-2.33, -7.58, 28.76], [-0.02, -5.52, 28.88], [0.03, -2.66, 29.43], [-2.42, -10.31, 7.68], [-4.84, -9.69, 7.86], [4.83, -7.55, 8.94], [-2.42, -12.97, 9.57], [-4.84, -11.0, 9.94], [-2.42, -8.69, 10.66], [2.42, -5.68, 11.61], [-2.42, -11.44, 12.36], [2.42, -2.91, 12.37], [-4.84, -8.79, 13.15], [4.84, -5.81, 14.03], [2.42, -3.68, 14.66], [-2.42, -10.06, 15.29], [2.42, -7.08, 16.18], [-2.42, -12.87, 16.98], [2.42, -4.37, 16.98], [-4.84, -10.17, 17.79], [4.84, -7.18, 18.67], [2.42, -5.06, 19.3], [-2.42, -11.44, 19.93], [2.42, -8.46, 20.82], [4.84, -5.75, 21.62], [2.42, -5.75, 21.62], [2.42, -3.04, 22.42], [-4.84, -8.56, 23.31], [2.42, -6.44, 23.94], [-2.42, -12.81, 24.6], [-2.45, -9.79, 25.38], [4.84, -7.1, 26.36], [2.42, -6.98, 26.35], [2.28, -4.4, 26.77], [-4.86, -9.91, 27.75], [2.32, -7.52, 28.76], [-2.35, -14.23, 29.49], [-2.44, -11.18, 29.22], [2.41, -10.31, 7.68], [-0.0, -9.69, 7.86], [-4.84, -7.55, 8.94], [2.42, -12.97, 9.57], [-0.0, -11.0, 9.94], [2.42, -8.69, 10.66], [0.0, -14.18, 11.61], [2.42, -11.44, 12.36], [0.0, -11.41, 12.37], [-0.0, -8.79, 13.15], [-4.84, -5.81, 14.03], [-0.0, -12.19, 14.66], [2.42, -10.06, 15.29], [0.0, -15.58, 16.18], [2.42, -12.87, 16.98], [0.0, -12.87, 16.98], [-0.0, -10.17, 17.79], [-4.84, -7.18, 18.67], [0.0, -13.56, 19.3], [2.42, -11.44, 19.93], [0.0, -16.96, 20.82], [-4.84, -5.75, 21.62], [0.0, -14.25, 21.62], [-0.0, -11.54, 22.42], [0.0, -8.56, 23.31], [0.0, -14.94, 23.94], [2.42, -12.8, 24.59], [2.46, -9.78, 25.37], [-4.82, -7.12, 26.31], [0.01, -15.49, 26.38], [0.04, -12.97, 26.87], [-0.02, -9.9, 27.76], [0.06, -16.26, 28.75], [2.43, -14.12, 29.3], [2.39, -11.09, 29.21], [1.47, -4.06, 42.72], [-3.35, -12.56, 39.26], [1.45, -4.14, 35.89], [-3.52, -12.77, 32.33], [5.1, -10.44, 42.72], [0.28, -1.94, 39.26], [4.93, -10.51, 35.89], [0.21, -1.82, 33.07], [-2.16, -10.44, 42.72], [0.28, -10.44, 39.26], [-2.31, -10.45, 35.67], [0.04, -9.97, 32.28], [-5.79, -8.31, 42.72], [-3.35, -8.31, 39.26], [-5.8, -8.22, 35.94], [-3.9, -8.31, 32.18], [5.1, -6.18, 42.72], [0.28, -14.69, 39.26], [5.13, -6.3, 35.65], [0.18, -14.06, 31.64], [-2.16, -6.18, 42.72], [0.28, -6.19, 39.26], [-2.17, -6.21, 35.59], [0.19, -6.04, 31.97], [1.47, -12.56, 42.72], [-3.35, -4.06, 39.26], [1.35, -12.56, 35.54], [-3.31, -4.25, 32.05], [1.47, -8.31, 42.72], [3.91, -8.31, 39.26], [1.47, -8.27, 35.67], [4.29, -8.35, 31.88]], "relaxed_positions_A": [[-0.01, -1.81, 7.68], [4.83, -9.69, 7.86], [-0.01, -7.55, 8.94], [-0.0, -4.47, 9.57], [4.84, -11.0, 9.94], [-0.0, -0.18, 10.66], [-2.42, -5.68, 11.61], [-0.0, -2.94, 12.36], [-2.42, -2.91, 12.37], [4.84, -8.79, 13.15], [0.0, -5.81, 14.03], [-2.42, -3.68, 14.66], [0.0, -1.56, 15.29], [-2.42, -7.08, 16.18], [0.0, -4.37, 16.98], [-2.42, -4.37, 16.98], [4.84, -10.17, 17.79], [0.0, -7.18, 18.67], [-2.42, -5.06, 19.3], [0.0, -2.94, 19.93], [-2.42, -8.46, 20.82], [0.0, -5.75, 21.62], [-2.42, -5.75, 21.62], [-2.42, -3.04, 22.42], [4.84, -8.56, 23.31], [-2.42, -6.44, 23.94], [-0.01, -4.28, 24.48], [-0.01, -1.27, 25.39], [-0.0, -7.18, 26.22], [-2.41, -7.0, 26.35], [-2.34, -4.42, 26.87], [4.87, -9.89, 27.77], [-2.32, -7.56, 28.79], [-0.01, -5.5, 28.88], [0.04, -2.63, 29.5], [-2.42, -10.31, 7.68], [-4.84, -9.69, 7.86], [4.83, -7.55, 8.94], [-2.42, -12.97, 9.57], [-4.84, -11.0, 9.94], [-2.42, -8.69, 10.66], [2.42, -5.68, 11.61], [-2.42, -11.44, 12.36], [2.42, -2.91, 12.37], [-4.84, -8.79, 13.15], [4.84, -5.81, 14.03], [2.42, -3.68, 14.66], [-2.42, -10.06, 15.29], [2.42, -7.08, 16.18], [-2.42, -12.87, 16.98], [2.42, -4.37, 16.98], [-4.84, -10.17, 17.79], [4.84, -7.18, 18.67], [2.42, -5.06, 19.3], [-2.42, -11.44, 19.93], [2.42, -8.46, 20.82], [4.84, -5.75, 21.62], [2.42, -5.75, 21.62], [2.42, -3.04, 22.42], [-4.84, -8.56, 23.31], [2.42, -6.44, 23.94], [-2.42, -12.81, 24.57], [-2.45, -9.79, 25.39], [4.83, -7.09, 26.39], [2.42, -6.98, 26.35], [2.28, -4.4, 26.79], [-4.85, -9.91, 27.71], [2.32, -7.5, 28.79], [-2.33, -14.21, 29.46], [-2.43, -11.16, 29.22], [2.41, -10.31, 7.68], [-0.0, -9.69, 7.86], [-4.84, -7.55, 8.94], [2.42, -12.97, 9.57], [-0.0, -11.0, 9.94], [2.42, -8.69, 10.66], [0.0, -14.18, 11.61], [2.42, -11.44, 12.36], [0.0, -11.41, 12.37], [0.0, -8.79, 13.15], [-4.84, -5.81, 14.03], [0.0, -12.19, 14.66], [2.42, -10.06, 15.29], [0.0, -15.58, 16.18], [2.42, -12.87, 16.98], [0.0, -12.87, 16.98], [0.0, -10.17, 17.79], [-4.84, -7.18, 18.67], [0.0, -13.56, 19.3], [2.42, -11.44, 19.93], [0.0, -16.96, 20.82], [-4.84, -5.75, 21.62], [0.0, -14.25, 21.62], [0.0, -11.54, 22.42], [0.0, -8.56, 23.31], [0.0, -14.94, 23.94], [2.42, -12.8, 24.56], [2.47, -9.78, 25.39], [-4.82, -7.11, 26.33], [0.01, -15.49, 26.37], [0.04, -12.97, 26.87], [-0.02, -9.91, 27.71], [0.06, -16.25, 28.75], [2.43, -14.12, 29.29], [2.39, -11.09, 29.22], [1.43, -4.07, 42.82], [-3.39, -12.57, 39.36], [1.45, -4.13, 35.97], [-3.55, -12.8, 32.31], [5.06, -10.44, 42.82], [0.24, -1.94, 39.36], [4.9, -10.51, 36.0], [0.17, -1.86, 33.15], [-2.2, -10.44, 42.82], [0.24, -10.45, 39.36], [-2.32, -10.45, 35.72], [0.09, -10.0, 32.34], [-5.83, -8.32, 42.82], [-3.39, -8.32, 39.36], [-5.83, -8.18, 36.01], [-3.93, -8.35, 32.24], [5.06, -6.19, 42.82], [0.24, -14.7, 39.36], [5.11, -6.28, 35.73], [0.16, -14.14, 31.69], [-2.2, -6.19, 42.82], [0.24, -6.2, 39.36], [-2.18, -6.22, 35.65], [0.16, -6.06, 31.98], [1.43, -12.57, 42.82], [-3.39, -4.07, 39.36], [1.34, -12.55, 35.64], [-3.38, -4.24, 32.13], [1.43, -8.32, 42.82], [3.87, -8.32, 39.36], [1.48, -8.24, 35.73], [4.27, -8.39, 31.98]], "largest_force_eV_per_A": 0.025}, "notes_on_the_results": {"warnings": ["The slab of Sr₄As₂O carries a field, by which its levels are put 0.33 eV lower at the interface than in its middle. The values are less sure for that."]}, "run_times": ["structure search with the learned potential PET-MAD and D3 (137 atoms): 167 s on 16 vCPUs (AMD EPYC).", "r²SCAN+rVV10 potentials and edges of a bulk crystal in our DFT code (7 atoms): 9 s on 16 vCPUs (Intel Xeon).", "HSE06 band edges of a bulk crystal in our DFT code (7 atoms): 8 s on 16 vCPUs (AMD EPYC).", "r²SCAN+rVV10 relaxation of a slab in our DFT code, 3 runs (105 to 137 atoms): 114 to 647 s each on 16 vCPUs (AMD EPYC).", "r²SCAN+rVV10 single point of a slab in our DFT code (137 atoms): 576 s on 60 vCPUs (Intel Xeon).", "r²SCAN+rVV10 single point of a slab in our DFT code, 2 runs (105 atoms): 272 to 351 s each on 16 vCPUs (AMD EPYC, Intel Xeon).", "r²SCAN+rVV10 relaxation of a slab in our DFT code, 2 runs (32 to 137 atoms): 49 to 2,570 s each on 16 vCPUs (AMD EPYC).", "r²SCAN+rVV10 single point of a slab in our DFT code (32 atoms): 96 s on 16 vCPUs (AMD EPYC).", "r²SCAN+rVV10 single point of a slab in our DFT code (137 atoms): 641 s on 60 vCPUs (AMD EPYC)."]}